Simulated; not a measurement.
{"formula": "Ba2Ti3Ta4O18", "space_group": "P2_1/c", "property": "orbital make-up of the electronic states", "method": {"name": "r²SCAN, with Löwdin's projections of the states", "program": "our DFT code", "known_error": "In our tests on 61 crystals, our DFT code and VASP agreed within 0.05 eV on a centre and 1 point on a share nine times in ten, but another choice of orbitals often changes a share by 10 to 60% of itself, and typically moves a centre by 0.1 eV, or by 0.3 for an early metal's d and 0.7 for a metal's p."}, "notes": ["Our DFT code projects the states on free atoms' orbitals, made orthogonal by Löwdin's method, and our own script averages over energy, so counts and shares are approximate.", "A shell's centre is the mean energy of the middle 80% of its filled states, over all its element's atoms, and its marks are the means around their 10% and 90% points. Its count includes its share of the bonds, so a formally empty shell has one too.", "What a shell has below the lowest energy that is counted, as in the 2s bands of N, O and F, is left out, so its count can be short.", "Energies are from the valence-band top, and states are counted down to −12 eV, or −17 for Ba 5p. A shell may have gaps between its marks, so its centre is a mean and needn't be a level. Weight in a distant band can pull a mark far out, and the centre too.", "The shares of the highest filled and the lowest empty state are means over any states that are degenerate with them. Those within 0.3 eV can differ, since a flatter band nearby can outweigh that state.", "The rest of the states lies in shells that aren't named, such as most elements' outer s, or in no orbital, as between the atoms. Most metals' empty p shells aren't projected on, so their neighbours' counts and shares take in part of that weight.", "The empty d shell of Ba is projected on for the shares, and not for the counts.", "The d shell of Ba is wide enough to take in part of the neighbours' states, so its weight in the filled states can be too high.", "These states are calculated without spin–orbit coupling, which would split Ba 5p and Ta 5d.", "The remaining notes are on the crystal's structure and ground state.", "In a wide-gap oxide of Ti, V, Nb, Ta, Mo or W, the gap in r²SCAN is typically 0 to 15% below the measured edge of absorption, by our tests."], "values": {"filled_shells": {"Ba 5p": {"electrons_per_atom": 5.9, "centre_eV": -10.12, "lower_mark_eV": -10.2, "upper_mark_eV": -9.5}, "Ti 3d": {"electrons_per_atom": 1.9, "centre_eV": -2.86, "lower_mark_eV": -4.3, "upper_mark_eV": -1.1}, "Ta 5d": {"electrons_per_atom": 2.3, "centre_eV": -3.48, "lower_mark_eV": -4.6, "upper_mark_eV": -1.4}, "O 2p": {"electrons_per_atom": 4.9, "centre_eV": -2.07, "lower_mark_eV": -4.3, "upper_mark_eV": -0.4}}, "shares_within_0.3_eV_of_the_valence_band_top_percent": {"O 2p": 95, "Ta 5d": 1, "Ti 3d": 1, "Ba 5d": 1, "the rest": 2}, "shares_within_0.3_eV_of_the_conduction_band_bottom_percent": {"Ti 3d": 77, "Ta 5d": 12, "O 2p": 8, "Ba 5d": 1, "the rest": 1}, "shares_of_the_highest_filled_state_percent": {"O 2p": 97, "Ti 3d": 1, "Ta 5d": 1, "the rest": 2}, "shares_of_the_lowest_empty_state_percent": {"Ti 3d": 71, "Ta 5d": 19, "O 2p": 6, "Ba 5d": 2, "the rest": 2}}, "structure": {"cell": {"a": 10.053, "b": 9.989, "c": 7.333, "beta": 111.37}, "sites": [["Ba", "4e", 0.2008, 0.0865, 0.6406], ["Ti", "2a", 0, 0, 0], ["Ti", "4e", 0.376, 0.0142, 0.2842], ["Ta", "4e", 0.1044, 0.7474, 0.7479], ["Ta", "4e", 0.4868, 0.7303, 0.4909], ["O", "4e", 0.0171, 0.5892, 0.2715], ["O", "4e", 0.0696, 0.1605, 0.9225], ["O", "4e", 0.0996, 0.6692, 0.9782], ["O", "4e", 0.1924, 0.5701, 0.6728], ["O", "4e", 0.2985, 0.675, 0.3432], ["O", "4e", 0.3231, 0.1709, 0.3652], ["O", "4e", 0.4052, 0.0896, 0.0635], ["O", "4e", 0.4191, 0.5847, 0.034], ["O", "4e", 0.4913, 0.6633, 0.7421]], "relaxed_in": "r²SCAN", "starting_structure": "a guess, made by putting other elements into another crystal's structure, and relaxing or resizing it with learned potentials"}, "ground_state": {"method": "r²SCAN", "program": "our DFT code", "energy_above_hull_meV_per_atom": 1, "magnetic_order": "none"}, "notes_on_the_results": {"notes": ["The highest energy at which Ba 5p holds most of the states is −10.02 eV, and the next band begins 4.80 eV above that."]}, "run_times": {"this_property": ["Our DFT code, r²SCAN single point with density of states, 2 runs (54 atoms, 36 k-points, 288-point k-mesh for the density of states): 3.9 to 4.4 min each on 16 vCPUs (AMD EPYC).", "Of these, the runs added for the analysis of the shells (methods run: r²SCAN) used 62 vCPU-minutes.", "Of these, the runs added for the analysis of the band edges (methods run: r²SCAN) used 71 vCPU-minutes.", "A calculation may also rest on runs that weren't added for it."]}}